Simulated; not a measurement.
{"formula": "LaBi6O4(PO4)4", "space_group": "P-1", "property": "Bader charges", "method": {"name": "r²SCAN, with Bader's analysis of the density", "program": "our DFT code", "known_error": "In our tests on over 100 crystals, our DFT code's and VASP's mean charges of an element differed by 0.01 e in the median, and by about 0.3 e at most, in perchlorates, where our DFT code's match a calculation with all the electrons."}, "notes": ["Sites are numbered by element in the order of the structure's list, and are given only where an element's atoms differ by 0.05 e or more.", "A Bader charge is not an oxidation state: in a salt it's usually smaller, and in an alloy it also counts how the atoms share the space.", "Our own script averages the atoms' charges, and gives any maximum of the density on a bond between two like atoms of a non-metal or metalloid to those atoms.", "The values leave out spin–orbit coupling.", "The remaining notes are on the crystal's structure and ground state.", "With spin–orbit coupling a gap in r²SCAN is usually too narrow, so it needn't be nearer the real one than the gap without.", "r²SCAN can choose the wrong magnetic order, or give one to a crystal that really has none."], "caution": "The crystal's structure or ground state is in some doubt; see the notes after the results.", "structure": {"cell": {"a": 6.983, "b": 7.673, "c": 9.196, "alpha": 106.37, "beta": 95.29, "gamma": 110.69}, "sites": [["La", "1a", 0, 0, 0], ["Bi", "2i", 0.172, 0.6916, 0.6585], ["Bi", "2i", 0.3421, 0.1337, 0.5102], ["Bi", "2i", 0.443, 0.804, 0.0865], ["P", "2i", 0.0458, 0.2681, 0.7513], ["P", "2i", 0.3517, 0.396, 0.2583], ["O", "2i", 0.0679, 0.8102, 0.4214], ["O", "2i", 0.1065, 0.8147, 0.1498], ["O", "2i", 0.1375, 0.2548, 0.2762], ["O", "2i", 0.139, 0.4959, 0.8121], ["O", "2i", 0.2156, 0.1826, 0.7583], ["O", "2i", 0.3056, 0.9199, 0.9173], ["O", "2i", 0.3479, 0.3154, 0.0842], ["O", "2i", 0.3668, 0.6092, 0.3085], ["O", "2i", 0.463, 0.985, 0.6413], ["O", "2i", 0.4701, 0.6193, 0.6413]], "relaxed_in": "r²SCAN", "starting_structure": "a guess, made by putting other elements into another crystal's structure, and relaxing or resizing it with learned potentials"}, "values": {"mean_charges_e": {"La": 2.27, "Bi": 1.95, "P": 3.86, "O": -1.47}, "charges_of_unlike_sites_e": {"Bi1": 1.77, "Bi2": 2.02, "Bi3": 2.07, "O1": -1.53, "O2": -1.54, "O3": -1.54, "O4": -1.51, "O5": -1.53, "O6": -1.25, "O7": -1.54, "O8": -1.52, "O9": -1.23, "O10": -1.53}, "mean_basin_volumes_Å3": {"La": 17.9, "Bi": 18.9, "P": 2.8, "O": 14.5}}, "ground_state": {"method": "r²SCAN", "program": "our DFT code", "energy_above_hull_meV_per_atom": 27, "magnetic_order": "ferromagnetic", "kind_of_order_is_decided_in_this_method": false}, "notes_on_the_results": {"notes": ["The remaining notes are on the crystal's structure and ground state.", "The magnetic order is undecided, since no order with opposed spins was tried.", "Where a spin is spread over several atoms, as here, the gap in r²SCAN was typically about half of HSE06's in our tests."]}, "run_times": {"this_property": ["Our DFT code, r²SCAN single point with Bader charges (31 atoms, 100 k-points, spin-polarised): 93 s on 16 vCPUs (AMD EPYC)."]}}